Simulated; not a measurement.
{"formula": "Fr5NbO4F2", "space_group": "Amm2", "property": "relaxed structure and formation energy", "method": {"name": "r²SCAN+rVV10", "program": "dft", "known_error": "On compounds with a large volume per atom in our tests, it missed measured formation enthalpies by 0.06 eV per atom and volumes by 1.7% on average."}, "notes": ["The values with spin–orbit coupling rest on a further run, with no atom moved. All the others leave it out.", "The hull is built from a list of measured and predicted phases of these elements, in the same method. Most of those were relaxed by a learned potential and then loosely by DFT, which in a few left the potential's cell as it was.", "A label such as Fr1 counts that element's sites, in the structure's order.", "Our list of phases has no other structure of this formula, so none was compared.", "Nearly all the compounds of Fr from which the hull is built are copies of like elements' compounds, so a missing competing phase is likelier than usual.", "Francium has no stable isotope, so this crystal is radioactive.", "In a wide-gap oxide of Ti, V, Nb, Ta, Mo or W, the gap in r²SCAN+rVV10 is typically 0 to 15% below the measured edge of absorption, by our tests."], "structure": {"cell": {"a": 8.527, "b": 10.895, "c": 7.057}, "sites": [["Fr", "2a", 0, 0, 0], ["Fr", "8f", 0.2643, 0.1788, 0.4973], ["Nb", "2b", 0.5, 0, 0.0029], ["O", "4c", 0.3227, 0, 0.1556], ["O", "4e", 0.5, 0.1389, 0.8494], ["F", "4d", 0, 0.2315, 0.7562]], "relaxed_in": "r²SCAN+rVV10", "before_relaxation": {"source": "a guess, made by putting other elements into another crystal's structure, with its cell estimated from like compounds, by learned potentials and a fit to DFT's volumes", "space_group": "Amm2", "cell": {"a": 8.565, "b": 11.19, "c": 7.153}, "sites": [["Fr", "2a", 0, 0, 0], ["Fr", "8f", 0.2633, 0.1804, 0.4985], ["Nb", "2b", 0.5, 0, 0.0076], ["O", "4c", 0.3191, 0, 0.163], ["O", "4e", 0.5, 0.1388, 0.8514], ["F", "4d", 0, 0.2255, 0.7586]]}}, "values": {"formation_energy_eV_per_atom": -2.486, "energy_above_hull_meV_per_atom": 31, "band_gap_eV": 3.57, "gap_is_direct": true, "least_direct_gap_eV": 3.57, "density_g_per_cm3": 6.64, "volume_Å3_per_atom": 27.32, "magnetic_order": "none", "formation_energy_with_spin_orbit_eV_per_atom": -2.491, "band_gap_with_spin_orbit_eV": 3.55, "least_direct_gap_with_spin_orbit_eV": 3.55, "dimensions_of_bonding": 3, "is_polar": true, "nearest_neighbours_Å": {"Nb–O": 1.86, "Fr–F": 2.96, "Fr–O": 2.96}, "neighbours": {"Fr1": "2 O at 2.96 Å and 4 F (2 at 3.05 and 2 at 3.44 Å)", "Fr2": "2 F at 2.96 and 2.99 Å and 4 O (3 at 3.01 to 3.22 and 1 at 3.71 Å)", "Nb": "4 O at 1.86 Å [NbO₄ tetrahedron]", "O1": "1 Nb at 1.86 Å and 5 Fr (1 at 2.96, 2 at 3.14 and 2 at 3.71 Å)", "O2": "1 Nb at 1.86 Å and 4 Fr (2 at 3.01 and 2 at 3.22 Å)", "F": "6 Fr (5 at 2.96 to 3.05 and 1 at 3.44 Å)"}, "shortest_distances_of_other_pairs_Å": {"Fr–Fr": 3.86}, "lowest_mixture_of_other_formulas": [{"formula": "Fr3NbO4", "space_group": "Pnma", "share_of_atoms": 0.667, "formation_energy_eV_per_atom": -2.361, "structure_is_by_analogy": true}, {"formula": "FrF", "space_group": "Fm-3m", "share_of_atoms": 0.333, "formation_energy_eV_per_atom": -2.829, "structure_is_by_analogy": true}], "energy_above_that_mixture_meV_per_atom": 31}, "notes_on_the_results": {"notes": ["DFT reaches this structure both by itself and after a learned potential has taken the relaxation's first steps. No distortion of lower symmetry was looked for, except any that an order of spins or orbitals brings, so the crystal may be unstable against one.", "The formation energy is relative to bcc Fr (a calculated form, as the solid has never been made), bcc Nb, O₂ molecules and F₂ molecules.", "The relaxed crystal is itself among the listed phases, one built by analogy with a form of Cs₅NbO₄F₂.", "No moments survive from a start with parallel spins.", "The band gap is direct, at Γ. The valence bands are as high at the zone-boundary point k = (0, 0.5, 0.5), to within 0.01 eV. Here k is in the reciprocal axes of the conventional cell."]}, "run_times": {"relaxation_and_ground_state": ["The learned potential PET-MAD, first guess at the structure, which DFT may not use (12 atoms): 11 s on 4 vCPUs (AMD EPYC).", "r²SCAN+rVV10 single point, 4 runs (12 atoms): from 55 s (3×3×3 k-mesh) to 2.2 min (36 k-points, spin-polarised) on 4 vCPUs (Intel Xeon), summing to 7.3 min.", "r²SCAN+rVV10 relaxation (12 atoms, 36 k-points, 9 steps): 2.2 min on 16 vCPUs (Intel Xeon).", "r²SCAN+rVV10 relaxation (12 atoms, 3×3×3 k-mesh, 6 steps): 4.6 min on 4 vCPUs (Intel Xeon).", "r²SCAN+rVV10 single point with band energies (12 atoms, 32 k-points, bands at 48 k-points): 31 s on 16 vCPUs (Intel Xeon).", "r²SCAN+rVV10 single point with band energies (12 atoms, 32 k-points, bands at 27 k-points): 96 s on 4 vCPUs (Intel Xeon).", "r²SCAN+rVV10+SOC single point with band energies (12 atoms, 3×3×3 k-mesh, bands at 12 k-points): 80 s on 16 vCPUs (Intel Xeon).", "Together these used 2.0 vCPU-hours."]}}